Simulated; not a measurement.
{"material": "amorphous Si₉₃Ti₇ oxynitride with 23% N", "family": "silicate, aluminate and oxynitride glasses", "design": {"Al": 0, "Mg": 0, "Sr": 0, "La": 0, "Y": 0, "Sc": 0, "Ta": 0, "Ti": 7, "nitrogen": 23}, "nominal_atomic_percent": {"Si": 33.29, "Ti": 2.51, "O": 49.44, "N": 14.77}, "method": "One small cell of this glass, which a learned potential quenched from the melt. r²SCAN in the DFT code relaxed the atoms without spin, in a cell whose volume the potential had set, and HSE06 was run on the result. A gap lies between a cell's highest filled and lowest empty levels at Γ, so tail and defect states count. The formation energy is from the elements' crystals and O₂ and N₂ molecules, with no correction. The quench is many orders of magnitude faster than any real melt's, and the glass has no hydrogen or pores, so a deposited film may be denser or lighter. This composition may crystallise, unmix or lose nitrogen when it is really melted.", "check_against_measurements": "None of these values has been checked against measurements.", "atoms_in_the_cell": {"N": 12, "O": 40, "Si": 27, "Ti": 2}, "shows_crystalline_order": false, "formation_energy_ev_per_atom": -2.467, "r2scan_gap_ev": 3.307, "hse06_gap_ev": 4.531, "relaxation": {"converged": true, "steps": 5, "energy_change_ev": -0.063, "largest_force_left_ev_per_angstrom": 0.047}, "structure_from_the_learned_potential": {"cubic_cell_side_angstrom": 10.334, "positions_angstrom": {"N": [[0.578, 9.15, 4.82], [7.322, 9.115, 7.91], [6.515, 3.746, 4.252], [6.221, 5.383, 1.638], [3.001, 9.226, 0.845], [7.183, 7.793, 0.26], [5.903, 7.203, 7.774], [0.229, 1.7, 5.095], [1.503, 4.237, 4.463], [2.64, 1.327, 5.376], [1.709, 0.219, 2.897], [4.65, 10.003, 6.951]], "O": [[8.545, 0.225, 6.133], [6.562, 4.749, 6.78], [4.034, 5.06, 7.325], [9.084, 0.798, 8.703], [5.448, 1.436, 5.12], [6.154, 7.978, 2.665], [0.787, 6.815, 6.325], [0.317, 4.955, 9.53], [8.198, 2.759, 6.217], [1.864, 4.895, 1.461], [7.71, 0.841, 0.681], [9.993, 8.918, 7.478], [6.147, 2.931, 0.35], [9.549, 6.663, 0.775], [2.742, 4.059, 9.313], [8.799, 5.038, 5.407], [1.167, 2.741, 2.485], [5.876, 1.563, 2.514], [8.188, 4.501, 10.274], [2.201, 6.666, 10.024], [5.08, 0.564, 0.196], [3.737, 8.271, 8.827], [4.785, 6.361, 4.104], [5.96, 8.454, 5.272], [4.118, 2.426, 7.321], [3.724, 3.893, 2.949], [4.526, 7.095, 0.734], [7.959, 1.484, 3.996], [10.091, 6.672, 3.853], [1.792, 3.486, 6.934], [2.678, 1.571, 0.788], [9.378, 9.223, 10.315], [2.904, 0.347, 8.893], [1.527, 7.923, 2.595], [5.805, 5.07, 9.283], [3.838, 8.859, 3.561], [9.202, 8.623, 2.47], [2.15, 9.021, 6.903], [0.035, 1.165, 0.757], [8.528, 6.566, 8.673]], "Si": [[8.754, 9.959, 7.596], [2.602, 9.132, 2.5], [3.469, 0.367, 0.085], [6.586, 4.46, 0.228], [3.32, 9.488, 7.877], [6.03, 7.073, 1.306], [1.564, 2.772, 5.472], [3.313, 7.782, 10.291], [4.223, 1.213, 6.167], [0.137, 8.169, 3.426], [9.24, 5.659, 9.854], [5.543, 5.542, 7.743], [2.085, 4.028, 2.826], [7.259, 7.632, 8.808], [5.922, 8.757, 6.891], [6.229, 1.445, 0.934], [1.315, 0.414, 4.576], [5.156, 7.95, 3.953], [3.19, 3.723, 7.766], [7.492, 4.116, 5.651], [8.795, 8.086, 0.965], [0.747, 8.438, 6.393], [1.343, 1.38, 1.687], [1.808, 5.1, 10.179], [9.129, 0.494, 10.304], [6.418, 2.04, 3.964], [8.879, 1.57, 5.341]], "Ti": [[0.187, 5.549, 5.143], [5.276, 4.823, 3.242]]}}, "structure_relaxed_by_dft": {"cubic_cell_side_angstrom": 10.334, "positions_angstrom": {"N": [[0.583, 9.144, 4.825], [7.323, 9.105, 7.898], [6.503, 3.732, 4.258], [6.209, 5.389, 1.651], [3.022, 9.23, 0.845], [7.197, 7.773, 0.255], [5.887, 7.201, 7.78], [0.227, 1.703, 5.085], [1.494, 4.247, 4.459], [2.639, 1.33, 5.371], [1.709, 0.208, 2.899], [4.633, 9.996, 6.948]], "O": [[8.539, 0.243, 6.142], [6.554, 4.761, 6.779], [4.02, 5.058, 7.333], [9.082, 0.8, 8.713], [5.45, 1.418, 5.121], [6.159, 8.0, 2.655], [0.768, 6.812, 6.337], [0.314, 4.958, 9.519], [8.199, 2.775, 6.203], [1.85, 4.894, 1.461], [7.714, 0.852, 0.686], [9.984, 8.933, 7.486], [6.152, 2.947, 0.361], [9.571, 6.674, 0.758], [2.732, 4.047, 9.312], [8.788, 5.063, 5.401], [1.157, 2.731, 2.485], [5.864, 1.562, 2.518], [8.193, 4.521, 10.284], [2.201, 6.663, 10.018], [5.09, 0.581, 0.189], [3.749, 8.276, 8.83], [4.828, 6.347, 4.101], [5.965, 8.443, 5.272], [4.108, 2.434, 7.302], [3.709, 3.89, 2.946], [4.539, 7.096, 0.724], [7.957, 1.464, 3.992], [10.137, 6.647, 3.836], [1.769, 3.488, 6.926], [2.689, 1.573, 0.804], [9.377, 9.225, 10.322], [2.902, 0.357, 8.902], [1.542, 7.92, 2.579], [5.814, 5.075, 9.285], [3.84, 8.827, 3.569], [9.215, 8.602, 2.475], [2.139, 9.021, 6.922], [0.038, 1.158, 0.76], [8.531, 6.568, 8.657]], "Si": [[8.748, 9.971, 7.604], [2.618, 9.129, 2.501], [3.482, 0.377, 0.087], [6.595, 4.478, 0.24], [3.312, 9.495, 7.888], [6.039, 7.08, 1.307], [1.564, 2.778, 5.457], [3.32, 7.781, 10.292], [4.218, 1.209, 6.159], [0.164, 8.164, 3.415], [9.239, 5.672, 9.848], [5.525, 5.534, 7.749], [2.07, 4.021, 2.826], [7.257, 7.621, 8.802], [5.917, 8.747, 6.892], [6.233, 1.457, 0.939], [1.31, 0.413, 4.582], [5.176, 7.944, 3.945], [3.167, 3.724, 7.755], [7.488, 4.132, 5.647], [8.804, 8.081, 0.966], [0.734, 8.431, 6.406], [1.347, 1.372, 1.691], [1.801, 5.099, 10.179], [9.13, 0.496, 10.309], [6.423, 2.022, 3.967], [8.874, 1.582, 5.334]], "Ti": [[0.178, 5.552, 5.15], [5.263, 4.805, 3.249]]}}, "run_times": ["a learned potential's quench at 7 K/ps in LAMMPS, 4 melts to a run, 4 runs (397 to 402 atoms): 5,057 to 5,286 s each on 4 vCPUs (AMD EPYC).", "a learned potential's quench of 6 small cells in LAMMPS (81 atoms): 276 s on 4 vCPUs (AMD EPYC).", "r²SCAN relaxation, 6 runs (81 atoms): 23 to 66 s each on 16 vCPUs (AMD EPYC).", "r²SCAN single point, 6 runs (81 atoms): 5 to 11 s each on 16 vCPUs (AMD EPYC, Intel Xeon).", "HSE06 single point, 6 runs (81 atoms): 18 to 40 s each on 16 vCPUs (AMD EPYC)."]}